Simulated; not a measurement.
{"formula": "Mo2Mn3Si", "space_group": "P6_3/mmc", "property": "plasma frequency and Fermi velocity", "method": {"name": "r²SCAN", "program": "The DFT code and BoltzTraP2 26.3.1", "known_error": "In our tests on 28 metals, its plasma frequencies missed the measured ones by 13% in the median and were mostly too high, most of all in the magnets Fe and FeSn, at 1.7 and 2.6 times the measured."}, "notes": ["BoltzTraP2 interpolated the bands from 2030 irreducible k-points. The sums over the Fermi surface are at 300 K, without spin–orbit coupling, averaged over magnetic domains. The plasma frequency is Drude's, unscreened. All electrons are taken to have one mean free path λ, which isn't calculated. Correlations that make electrons heavier are left out.", "These are the figures of the magnetic order that is given, and can change much with that order.", "The remaining notes are on the crystal's structure and ground state.", "r²SCAN can give a metal moments that are too large, or that the real one lacks, and can choose the wrong order."], "caution": "The crystal's structure or ground state is in some doubt; see the notes after the results.", "structure": {"cell": {"a": 4.789, "c": 7.828}, "sites": [["Mo", "4f", "1/3", "2/3", 0.0682], ["Mn", "6h", 0.8281, 0.6562, 0.25], ["Si", "2a", 0, 0, 0]], "relaxed_in": "r²SCAN", "starting_structure": "a guess, made by putting other elements into another crystal's structure, and relaxing or resizing it with learned potentials"}, "values": {"plasma_frequency_eV": 2.11, "rms_fermi_velocity_1e5_m_per_s": 1.78, "resistivity_times_mean_free_path_1e-16_ohm_m2": 21.4, "lowest_plasma_frequency_eV": 1.77, "highest_plasma_frequency_eV": 2.66, "resistivity_times_mean_free_path_along_best_axis_1e-16_ohm_m2": 14.3, "resistivity_times_mean_free_path_along_worst_axis_1e-16_ohm_m2": 28.4}, "ground_state": {"method": "r²SCAN", "program": "dft", "energy_above_hull_meV_per_atom": 54, "magnetic_order": "antiferromagnetic"}, "notes_on_the_results": {"notes": ["The plasma frequency is 1.77 eV in the ab plane and 2.66 along c, with a root mean square of 2.11. On their own k-mesh, these sums have 0.70 states per eV and atom at the Fermi level.", "The resistivity times λ is 28.4 × 10⁻¹⁶ Ω m² in the ab plane and 14.3 along c, with a harmonic mean of 21.4.", "The remaining notes are on the crystal's structure and ground state.", "In its magnetic order, a distortion shifts atoms by up to 0.04 Å, which is averaged out in the structure that is given."]}, "run_times": {"this_property": ["r²SCAN single point with band energies, 21 runs (24 atoms, 300 k-points, spin-polarised): from 65 s (bands at 260 k-points) to 5.4 min (bands at 290 k-points) on 16 vCPUs, summing to 50 min.", "BoltzTraP2, band interpolation and Boltzmann transport, 5 runs (24 atoms): from 7 s (24 bands, 52 irreducible k-points) to 21 s (26 bands, 2,030 irreducible k-points) on 4 vCPUs (AMD EPYC), summing to 59 s.", "Together these used 13 vCPU-hours."]}}